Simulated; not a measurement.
{"material": "Pmmn Cu₃Al(100) on R-3m CuAlO₂(01-12)", "family": "metals on semiconductors and insulators", "design": {"substrate": "CuAlO2", "film": "Cu3Al", "fit": 1}, "method": "One abrupt interface between two stoichiometric slabs in vacuum, at 0 K, with the film strained to the substrate. Indices are on the axes of each space group's standard setting. Each crystal was relaxed beforehand in r²SCAN+rVV10 in VASP. The learned potential PET-MAD ranked its faces and endings, and with D3 chose the arrangement, and but for magnetic metals and some other magnets set the film's thinning and inner displacements and each slab's far face, which DFT holds as they are. r²SCAN+rVV10 in our DFT code (PAW, 480 eV, dipole correction) relaxed up to 6 Å on each side of the interface, and the same atoms of each slab alone, for up to three pairs of endings. The values are those of the pair with the highest work of separation less the cost of its two cuts, which is the potential's less what the bare slabs gain in DFT. Band edges are those of the unstrained bulk crystals in HSE06, plus any spin–orbit shift from r²SCAN in VASP, lined up by the atoms' potentials in each slab's middle, and followed to the interface along any field there.", "check_against_measurements": {"summary": "The barriers were compared with published measurements on 249 pairs, whatever face was measured and with a pair's two barriers related by its measured gap, and were 0.45 eV off for electrons and 0.53 for holes (root mean square), with the largest misses on wide gaps. Their differences between two substrates under one metal beat predicting none, though for electrons only narrowly without the gaps of over 5 eV, but those between two metals on one substrate didn't: they were 0.44 eV off against 0.38, though 70% of those measured at 0.2 eV or more had the right sign. The works were compared with those of 62 pairs, mostly from liquid drops on ceramics or glass and then raised by 28% (the median by which the solid metals' calculated surface energies exceed their liquids' measured surface tensions), and were 0.76 J/m² too high on average, most of all on nitrides, SiC and diamond, and their differences were worse than predicting none (1.04 against 0.54 J/m²). The dipole is unchecked. Where two metals' barriers were calculated to differ by 0.65 eV or more, the measured difference was typically a third of that, so a ranking of metals is the calculation's, and may not hold in real contacts. The 25 electron barriers that were calculated at 0.6 eV or less, with 1.5 eV or more for holes, were 0.5 eV too low on average. About a fifth of the library was added after this comparison: most of its magnets, ordered alloys and semimetals, every crystal of over 24 atoms, and those with Pr, Nd or a noble gas. Eleven electron barriers with those metals, seven of them Cr's, were then 0.77 eV off, or 0.43 without Cr on BN, which was 2.2 eV too low. Three more were stopped unfinished.", "properties": {"electron barrier": {"bar": "missed, with an error in a change of substrate of 0.63 eV, against a bar of 0.40 and 1.31 for predicting no change", "least_change_taken_as_resolved": "0.65 eV"}, "hole barrier": {"bar": "missed, with an error in a change of substrate of 0.80 eV, against a bar of 0.40 and 1.71 for predicting no change", "least_change_taken_as_resolved": "0.8 eV"}}, "failed": {"a barrier's change between two metals on one substrate": "an error of 0.44 eV, against a bar of 0.40 and 0.38 for predicting no change", "work of separation": "an error in a change of 1.04 J/m², against a bar of 0.45 and 0.54 for predicting no change"}}, "known_limit": "Against measurements of liquid metals on crystals with a gap, this method's works of separation did worse than predicting no change. They are those of ideal, clean faces, and can be many times the measured ones, above all on diamond, SiC and nitrides. Our DFT code often warns that a k-mesh, which is shifted off Γ, lacks the crystal's symmetry. For 107 bulk crystals with that warning, the HSE06 gaps were within 0.1 eV of VASP's. Its effect on the slabs is untested.", "warnings": ["Nothing tests how far the two crystals would react in time, or whether this interface could be grown. Other faces, endings or oxygen contents can give very different values."], "substrate": {"formula": "CuAlO2", "space_group": "R-3m", "lattice_lengths_A": [2.834, 2.834, 16.945], "face": "(01-12)", "cells_in_the_ending": 1, "outer_planes_before_relaxing": "O, CuAl at 0.5 Å, O at 1.0 Å, O at 2.4 Å", "on_the_relaxed_bare_face": "each element's outermost atom lies at a depth of 0.0 Å for O, 0.5 Å for Cu and 0.6 Å for Al", "hse06_gap_eV": 3.5, "r2scan_rvv10_gap_without_spin_orbit_coupling_eV": 2.24, "spin_orbit_coupling_included": true, "bare_ionisation_energy_eV": 5.93, "bare_electron_affinity_eV": 2.43}, "film": {"formula": "Cu3Al", "space_group": "Pmmn", "lattice_lengths_A": [4.175, 5.096, 4.498], "face": "(100)", "cells_in_the_ending": 1, "outer_planes_before_relaxing": "Cu₃Al, Cu₃Al at 2.1 Å", "on_the_relaxed_bare_face": "each element's outermost atom lies at a depth of 0.0 Å for Al and 0.1 Å for Cu", "note": "The lattice lengths are the unstrained crystal's, and the bare levels the strained film's.", "bare_work_function_eV": 4.95}, "fit": "3 cells of Cu₃Al(100) on 4 of CuAlO₂(01-12), with [01-1] along [20-2-1], in 66.7 Å² and 200 atoms; the film is strained by +1.8% and −4.8% in the plane and +0.8% along its normal", "values": {"electron_barrier_eV": 1.86, "hole_barrier_eV": 1.64, "work_of_separation_J_per_m2": 0.97, "shortest_distance_across_A": 1.89, "interface_dipole_eV": 0.65}, "standard_errors": {}, "definitions": {"electron_barrier_eV": "The substrate's conduction edge less the Fermi level.", "hole_barrier_eV": "The Fermi level less the substrate's valence edge.", "work_of_separation_J_per_m2": "The energy to part the interface into two relaxed slabs, with the film still strained.", "shortest_distance_across_A": "The shortest distance between an atom of the substrate and one of the film.", "interface_dipole_eV": "How far joining raises the film's levels against the substrate's, from where a common vacuum level puts them."}, "search": ["the learned potential PET-MAD, with D3's dispersion, relaxed 32 placings, and has a work of separation of 1.26 J/m² for this one", "CuAlO₂ ends, before relaxing and in one cell of its face, in O, CuAl at 0.5 Å, O at 1.0 Å, O at 2.4 Å", "Cu₃Al ends, before relaxing and in one cell of its face, in Cu₃Al, Cu₃Al at 2.1 Å"], "other_endings": [], "bonding": "shortest distance across 1.89 Å (Al–O, the film's atom first); contacts within 1.17 times their covalent radii and 0.7 Å of both atoms' shortest: Al–O 1.5 per nm² at 1.89 Å, Cu–O 1.5 per nm² at 2.29 Å, Cu–Cu 9.0 per nm² at 2.45–2.66 Å, Al–Cu 3.0 per nm² at 2.54–2.56 Å, Cu–Al 3.0 per nm² at 2.95–2.96 Å", "structure": {"cell_A": [[2.834, 5.881, 0.0], [-8.503, 5.881, 0.0], [0.0, 0.0, 43.2]], "symbols": "O Cu Al O O Cu Al O O Cu Al O O Cu Al O O Cu Al O O Cu Al O O Cu Al O O Cu Al O O Cu Al O O Cu Al O O Cu Al O O Cu Al O O Cu Al O O Cu Al O O Cu Al O O Cu Al O O Cu Al O O Cu Al O O Cu Al O O Cu Al O O Cu Al O O Cu Al O O Cu Al O O Cu Al O O Cu Al O O Cu Al O O Cu Al O O Cu Al O O Cu Al O O Cu Al O O Cu Al O O Cu Al O Cu Cu Cu Al Cu Cu Cu Al Cu Cu Cu Al Cu Cu Cu Al Cu Cu Cu Al Cu Cu Cu Al Cu Cu Cu Al Cu Cu Cu Al Cu Cu Cu Al Cu Cu Cu Al Cu Cu Cu Al Cu Cu Cu Al Cu Cu Cu Al Cu Cu Cu Al Cu Cu Cu Al Cu Cu Cu Al Cu Cu Cu Al Cu Cu Cu Al", "substrate_atoms": 128, "positions_from_the_learned_potential_A": [[-4.25, 8.7, 6.5], [-4.25, 6.91, 6.99], [-5.67, 9.67, 7.07], [-7.09, 5.09, 7.41], [-5.67, 9.42, 8.9], [-5.67, 7.63, 9.37], [-4.25, 10.59, 9.34], [-5.67, 11.73, 9.85], [-4.25, 10.14, 11.2], [-4.25, 8.35, 11.71], [-5.67, 11.29, 11.71], [-4.25, 6.56, 12.22], [-5.67, 10.82, 13.54], [-5.67, 9.03, 14.06], [-4.25, 6.09, 14.06], [-5.67, 7.24, 14.58], [-7.09, 5.62, 15.9], [-4.25, 9.71, 16.42], [-5.67, 6.77, 16.42], [-4.25, 7.92, 16.94], [-5.67, 6.3, 18.26], [-5.67, 10.4, 18.78], [-4.25, 7.45, 18.78], [-5.67, 8.61, 19.29], [-4.25, 7.01, 20.65], [-7.08, 5.22, 21.13], [-5.67, 8.16, 21.12], [-4.25, 9.32, 21.64], [-5.69, 7.76, 23.01], [-5.71, 6.01, 23.63], [-4.27, 8.92, 23.48], [-5.66, 10.03, 23.95], [-1.42, 8.7, 6.5], [-1.42, 6.91, 6.99], [-2.83, 9.67, 7.07], [-4.25, 5.09, 7.41], [-2.84, 9.42, 8.9], [-2.83, 7.63, 9.37], [-4.25, 4.71, 9.34], [-5.67, 5.85, 9.85], [-4.25, 4.25, 11.2], [-1.42, 8.35, 11.71], [-5.67, 5.41, 11.71], [-1.42, 6.56, 12.22], [-5.67, 4.94, 13.54], [-2.83, 9.03, 14.06], [-1.42, 6.09, 14.06], [-2.83, 7.24, 14.58], [-4.25, 5.62, 15.9], [-4.25, 3.83, 16.42], [-2.83, 6.77, 16.42], [-1.42, 7.92, 16.94], [-2.83, 6.3, 18.26], [-5.67, 4.51, 18.78], [-1.42, 7.45, 18.78], [-2.84, 8.61, 19.3], [-1.42, 7.01, 20.65], [-4.27, 5.22, 21.1], [-2.83, 8.15, 21.15], [-4.26, 3.45, 21.62], [-2.82, 7.79, 23.05], [-2.83, 6.14, 24.12], [-4.23, 3.12, 23.46], [-5.71, 4.18, 24.05], [-7.09, 8.7, 6.5], [-7.09, 6.91, 6.99], [-0.0, 3.79, 7.07], [1.42, 5.09, 7.41], [-0.0, 3.54, 8.9], [0.0, 1.75, 9.37], [1.42, 4.71, 9.34], [-0.0, 5.85, 9.85], [1.42, 4.25, 11.2], [-7.09, 8.35, 11.71], [-0.0, 5.41, 11.71], [-7.09, 6.56, 12.22], [0.0, 4.94, 13.54], [-0.0, 3.15, 14.06], [-7.09, 6.09, 14.06], [0.0, 1.36, 14.58], [1.42, 5.62, 15.9], [1.42, 3.83, 16.42], [0.0, 0.89, 16.42], [-7.09, 7.92, 16.94], [0.0, 0.42, 18.26], [-0.0, 4.51, 18.78], [-7.09, 7.45, 18.78], [0.0, 2.72, 19.29], [-7.09, 7.0, 20.64], [1.43, 5.22, 21.09], [-0.0, 2.27, 21.13], [1.42, 3.45, 21.58], [-0.0, 1.9, 23.03], [-0.02, 0.13, 23.66], [1.41, 3.14, 23.41], [0.01, 4.2, 23.91], [-1.42, 2.82, 6.5], [-1.42, 1.03, 6.99], [-2.83, 3.79, 7.07], [-1.42, 5.09, 7.41], [-2.84, 3.54, 8.9], [0.0, 7.63, 9.37], [-1.42, 4.71, 9.34], [-2.83, 5.85, 9.85], [-1.42, 4.25, 11.2], [-1.42, 2.47, 11.71], [-2.83, 5.41, 11.71], [1.42, 6.56, 12.22], [-2.83, 4.94, 13.54], [-2.83, 3.15, 14.06], [1.42, 6.09, 14.06], [-0.0, 7.24, 14.58], [-1.42, 5.62, 15.9], [-1.42, 3.83, 16.42], [0.0, 6.77, 16.42], [-1.42, 2.04, 16.94], [-0.0, 6.3, 18.26], [-2.83, 4.51, 18.78], [-1.42, 1.57, 18.78], [-2.84, 2.72, 19.3], [-1.42, 1.12, 20.64], [-1.42, 5.22, 21.06], [-2.84, 2.27, 21.14], [-1.42, 3.45, 21.59], [0.01, 7.78, 23.03], [0.09, 6.13, 24.06], [-1.42, 3.16, 23.43], [-2.84, 4.22, 23.92], [-2.43, 8.91, 36.6], [-0.77, 2.54, 36.61], [-0.3, 7.43, 36.6], [-2.9, 4.01, 36.7], [-1.73, 1.38, 34.51], [-1.5, 3.82, 34.51], [-3.85, 2.86, 34.51], [-1.27, 6.28, 34.52], [-2.44, 8.9, 32.43], [-0.79, 2.54, 32.43], [-0.32, 7.43, 32.42], [-2.91, 4.0, 32.43], [-1.72, 1.38, 30.35], [-1.49, 3.82, 30.35], [-3.87, 2.85, 30.35], [-1.26, 6.28, 30.36], [-2.45, 8.91, 28.22], [-0.79, 2.54, 28.28], [-0.3, 7.43, 28.3], [-2.92, 4.01, 28.32], [-1.73, 1.38, 26.1], [-1.53, 3.8, 26.24], [-3.84, 2.82, 26.25], [-1.29, 6.33, 26.19], [-7.15, 6.95, 36.6], [-2.66, 6.46, 36.61], [-5.02, 5.47, 36.6], [-4.79, 7.93, 36.7], [-3.62, 5.3, 34.51], [-3.39, 7.74, 34.51], [-5.74, 6.78, 34.51], [-5.99, 4.32, 34.52], [-7.16, 6.94, 32.43], [-2.68, 6.46, 32.43], [-5.04, 5.47, 32.42], [-4.8, 7.92, 32.43], [-3.63, 5.31, 30.35], [-3.39, 7.76, 30.34], [-5.73, 6.77, 30.34], [-5.99, 4.33, 30.31], [-7.15, 6.94, 28.3], [-2.67, 6.48, 28.29], [-5.06, 5.48, 28.23], [-4.81, 7.93, 28.2], [-3.63, 5.31, 26.27], [-3.42, 7.73, 26.09], [-5.77, 6.77, 26.11], [-5.93, 4.29, 25.94], [-0.54, 4.99, 36.6], [-4.55, 10.38, 36.61], [1.59, 3.51, 36.6], [1.82, 5.97, 36.7], [-5.51, 9.22, 34.51], [-8.12, 5.78, 34.51], [0.87, 4.82, 34.51], [0.62, 2.36, 34.52], [-0.55, 4.98, 32.43], [-4.57, 10.38, 32.43], [1.57, 3.51, 32.42], [1.81, 5.96, 32.43], [-5.51, 9.23, 30.3], [-8.1, 5.78, 30.33], [0.88, 4.81, 30.32], [0.64, 2.37, 30.35], [-0.56, 4.99, 28.25], [-4.56, 10.38, 28.16], [1.58, 3.52, 28.21], [1.82, 5.96, 28.22], [-5.54, 9.21, 26.06], [-8.11, 5.79, 26.14], [0.81, 4.82, 26.15], [0.61, 2.31, 26.24]], "relaxed_positions_A": [[-4.25, 8.7, 6.5], [-4.25, 6.91, 6.99], [-5.67, 9.67, 7.07], [-7.09, 5.09, 7.41], [-5.67, 9.42, 8.9], [-5.67, 7.63, 9.37], [-4.25, 10.59, 9.34], [-5.67, 11.73, 9.85], [-4.25, 10.14, 11.2], [-4.25, 8.35, 11.71], [-5.67, 11.29, 11.71], [-4.25, 6.56, 12.22], [-5.67, 10.82, 13.54], [-5.67, 9.03, 14.06], [-4.25, 6.09, 14.06], [-5.67, 7.24, 14.58], [-7.09, 5.62, 15.9], [-4.25, 9.71, 16.42], [-5.67, 6.77, 16.42], [-4.25, 7.92, 16.94], [-5.67, 6.3, 18.26], [-5.67, 10.4, 18.78], [-4.25, 7.45, 18.78], [-5.66, 8.61, 19.29], [-4.25, 7.0, 20.64], [-7.08, 5.22, 21.13], [-5.66, 8.15, 21.12], [-4.25, 9.32, 21.63], [-5.68, 7.74, 22.99], [-5.71, 5.98, 23.61], [-4.26, 8.91, 23.45], [-5.66, 10.0, 23.96], [-1.42, 8.7, 6.5], [-1.42, 6.91, 6.99], [-2.83, 9.67, 7.07], [-4.25, 5.09, 7.41], [-2.84, 9.42, 8.9], [-2.83, 7.63, 9.37], [-4.25, 4.71, 9.34], [-5.67, 5.85, 9.85], [-4.25, 4.25, 11.2], [-1.42, 8.35, 11.71], [-5.67, 5.41, 11.71], [-1.42, 6.56, 12.22], [-5.67, 4.94, 13.54], [-2.83, 9.03, 14.06], [-1.42, 6.09, 14.06], [-2.83, 7.24, 14.58], [-4.25, 5.62, 15.9], [-4.25, 3.83, 16.42], [-2.83, 6.77, 16.42], [-1.42, 7.92, 16.94], [-2.83, 6.3, 18.26], [-5.67, 4.51, 18.78], [-1.42, 7.45, 18.78], [-2.84, 8.61, 19.3], [-1.42, 7.0, 20.63], [-4.27, 5.21, 21.09], [-2.83, 8.14, 21.15], [-4.26, 3.45, 21.61], [-2.82, 7.77, 23.03], [-2.82, 6.12, 24.18], [-4.22, 3.09, 23.44], [-5.7, 4.15, 24.07], [-7.09, 8.7, 6.5], [-7.09, 6.91, 6.99], [-0.0, 3.79, 7.07], [1.42, 5.09, 7.41], [-0.0, 3.54, 8.9], [0.0, 1.75, 9.37], [1.42, 4.71, 9.34], [-0.0, 5.85, 9.85], [1.42, 4.25, 11.2], [-7.09, 8.35, 11.71], [0.0, 5.41, 11.71], [-7.09, 6.56, 12.22], [0.0, 4.94, 13.54], [0.0, 3.15, 14.06], [-7.09, 6.09, 14.06], [0.0, 1.36, 14.58], [1.42, 5.62, 15.9], [1.42, 3.83, 16.42], [0.0, 0.89, 16.42], [-7.09, 7.92, 16.94], [0.0, 0.42, 18.26], [0.0, 4.51, 18.78], [-7.09, 7.45, 18.78], [0.0, 2.72, 19.28], [-7.08, 7.0, 20.63], [1.44, 5.21, 21.07], [-0.0, 2.27, 21.13], [1.43, 3.44, 21.58], [0.0, 1.88, 23.01], [-0.01, 0.09, 23.62], [1.41, 3.12, 23.4], [0.02, 4.16, 23.92], [-1.42, 2.82, 6.5], [-1.42, 1.03, 6.99], [-2.83, 3.79, 7.07], [-1.42, 5.09, 7.41], [-2.84, 3.54, 8.9], [0.0, 7.63, 9.37], [-1.42, 4.71, 9.34], [-2.83, 5.85, 9.85], [-1.42, 4.25, 11.2], [-1.42, 2.47, 11.71], [-2.83, 5.41, 11.71], [1.42, 6.56, 12.22], [-2.83, 4.94, 13.54], [-2.83, 3.15, 14.06], [1.42, 6.09, 14.06], [0.0, 7.24, 14.58], [-1.42, 5.62, 15.9], [-1.42, 3.83, 16.42], [0.0, 6.77, 16.42], [-1.42, 2.04, 16.94], [0.0, 6.3, 18.26], [-2.83, 4.51, 18.78], [-1.42, 1.57, 18.78], [-2.84, 2.73, 19.29], [-1.41, 1.12, 20.63], [-1.41, 5.21, 21.04], [-2.83, 2.26, 21.15], [-1.41, 3.45, 21.58], [0.02, 7.76, 23.02], [0.09, 6.11, 24.1], [-1.42, 3.15, 23.41], [-2.84, 4.17, 23.94], [-2.44, 8.92, 36.67], [-0.79, 2.55, 36.69], [-0.31, 7.44, 36.68], [-2.92, 4.02, 36.77], [-1.75, 1.39, 34.58], [-1.52, 3.83, 34.58], [-3.87, 2.87, 34.58], [-1.28, 6.3, 34.59], [-2.46, 8.92, 32.5], [-0.81, 2.56, 32.5], [-0.34, 7.45, 32.5], [-2.93, 4.01, 32.5], [-1.74, 1.38, 30.42], [-1.5, 3.82, 30.41], [-3.88, 2.85, 30.42], [-1.28, 6.28, 30.42], [-2.47, 8.91, 28.31], [-0.79, 2.54, 28.34], [-0.3, 7.43, 28.36], [-2.93, 4.02, 28.39], [-1.74, 1.39, 26.17], [-1.54, 3.82, 26.31], [-3.86, 2.86, 26.35], [-1.28, 6.35, 26.22], [-7.17, 6.96, 36.67], [-2.68, 6.47, 36.69], [-5.04, 5.48, 36.68], [-4.8, 7.94, 36.77], [-3.64, 5.31, 34.58], [-3.41, 7.76, 34.58], [-5.76, 6.79, 34.58], [-6.0, 4.34, 34.59], [-7.18, 6.95, 32.5], [-2.7, 6.48, 32.5], [-5.06, 5.49, 32.5], [-4.82, 7.94, 32.5], [-3.65, 5.32, 30.41], [-3.41, 7.75, 30.4], [-5.75, 6.77, 30.4], [-6.01, 4.33, 30.38], [-7.16, 6.94, 28.36], [-2.67, 6.5, 28.34], [-5.08, 5.48, 28.28], [-4.81, 7.93, 28.25], [-3.64, 5.33, 26.34], [-3.43, 7.74, 26.16], [-5.78, 6.77, 26.15], [-5.94, 4.29, 25.94], [-0.55, 5.0, 36.67], [-4.57, 10.39, 36.69], [1.58, 3.52, 36.68], [1.81, 5.98, 36.77], [-5.53, 9.23, 34.58], [-8.13, 5.79, 34.58], [0.86, 4.83, 34.58], [0.61, 2.38, 34.59], [-0.57, 4.99, 32.5], [-4.59, 10.4, 32.5], [1.55, 3.53, 32.5], [1.79, 5.98, 32.5], [-5.53, 9.23, 30.37], [-8.12, 5.77, 30.39], [0.86, 4.81, 30.38], [0.63, 2.36, 30.41], [-0.57, 4.99, 28.31], [-4.56, 10.38, 28.2], [1.57, 3.53, 28.26], [1.81, 5.97, 28.28], [-5.53, 9.21, 26.11], [-8.11, 5.8, 26.18], [0.82, 4.83, 26.2], [0.6, 2.32, 26.28]], "largest_force_eV_per_A": 0.025}, "run_times": ["structure search with the learned potential PET-MAD and D3 (200 atoms): 732 s on 16 vCPUs (AMD EPYC).", "r²SCAN+rVV10 potentials and edges of a bulk crystal in our DFT code (4 atoms): 5 s on 16 vCPUs (AMD EPYC).", "HSE06 band edges of a bulk crystal in our DFT code (4 atoms): 6 s on 16 vCPUs (AMD EPYC).", "r²SCAN+rVV10 relaxation of a slab in our DFT code, 3 runs (72 to 200 atoms): 153 to 535 s each on 16 vCPUs (Intel Xeon).", "r²SCAN+rVV10 single point of a slab in our DFT code (200 atoms): 483 s on 60 vCPUs (Intel Xeon).", "r²SCAN+rVV10 single point of a slab in our DFT code, 2 runs (72 to 128 atoms): 216 to 223 s each on 16 vCPUs (Intel Xeon)."]}